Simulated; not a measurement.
{"series": "Local modes of N_O–Na_Mg in rock-salt MgO, by charge", "what_changes": "the charge", "about": "These values are gathered from the members' own records, and the series may have further members that aren't given here. A pair of members is compared in the methods that have both. The methods disagree on it if two put it in opposite orders, each by more than any stated margin, and it's otherwise too close to tell if one is within that margin. Signs are counted likewise. A percentage is null where the mean size is within the margin. Agreement between methods doesn't show that they're right.", "quantities": [{"quantity": "the harmonic wavenumber of the highest local vibrational mode of the defect's light atoms and their neighbours, in cm⁻¹", "methods_and_checks": ["Plane-wave PAW DFT in VASP, by finite displacements, in cells of 64 to 224 sites. Each method relaxes the defect itself, on one fixed lattice. A mode counts as local only outside the host's phonon bands, so a defect with none may still vibrate faster than one whose mode lies in a gap between them. Another method's value is for the mode that is highest in r²SCAN, though it may not be that method's own highest. It's r²SCAN's value times their ratio, which may be from a smaller cell or fewer k-points. A small v is a vacancy. For modes of heavier atoms, r²SCAN passed a check against 45 measured lines in semiconductors, with none in an oxide. It found no mode for one. Its harmonic values of the rest were 2.0% off on average and 9% at worst, and its changes between defects in one host were 8% off, with the right sign in 269 of the 270 that were over 3%. HSE06 was about 2% off, and PBEsol and RPBE 3 to 4% too low."], "members": [{"member": "+3", "note": "In r²SCAN it lies 41% above the host's phonon bands. The light atom with the largest share is N (58%), which is nearest to O at 1.39 Å and O at 1.40 Å.", "r²SCAN": 988.0, "HSE06": 1100.0, "PBEsol": 976.0, "RPBE": 937.0}, {"member": "+4", "note": "In r²SCAN it lies 36% above the host's phonon bands. The light atom with the largest share is N (69%), which is nearest to O at 1.43 Å and O at 1.43 Å.", "r²SCAN": 956.0, "HSE06": 1010.0, "PBEsol": 946.0, "RPBE": 922.0}], "agreement": {"margin": 10.0, "all methods": {"on_each_member's_sign": {"agree": 2, "disagree": 0}, "on_each_pair's_order": {"agree": 1, "disagree": 0}}, "HSE06 against r²SCAN": {"on_each_member's_sign": {"agree": 2, "disagree": 0}, "on_each_pair's_order": {"agree": 1, "disagree": 0}, "mean_difference": 83.0, "mean_absolute_difference_as_percent_of_the_mean_size": 8.5, "mean_absolute_difference_in_changes_between_members_as_percent_of_their_mean_size": 181.2}, "PBEsol against r²SCAN": {"on_each_member's_sign": {"agree": 2, "disagree": 0}, "on_each_pair's_order": {"agree": 1, "disagree": 0}, "mean_difference": -11.0, "mean_absolute_difference_as_percent_of_the_mean_size": 1.1, "mean_absolute_difference_in_changes_between_members_as_percent_of_their_mean_size": 6.2}, "RPBE against r²SCAN": {"on_each_member's_sign": {"agree": 2, "disagree": 0}, "on_each_pair's_order": {"agree": 1, "disagree": 0}, "mean_difference": -42.5, "mean_absolute_difference_as_percent_of_the_mean_size": 4.4, "mean_absolute_difference_in_changes_between_members_as_percent_of_their_mean_size": 53.1}}}]}